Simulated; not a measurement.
{"formula": "Ag3Rh(PO4)2", "space_group": "C2/m", "property": "infrared spectrum", "method": {"name": "r²SCAN, from the harmonic vibrations at Γ and the Born charges", "program": "dft", "known_error": "In our tests of r²SCAN on 200 measured infrared and Raman lines of 41 crystals, half of the frequencies were within 1.6% and nine in ten within 7%, soft ones worst, but no intensity was compared with a measurement."}, "notes": ["By symmetry, the optical modes are 11Ag + 7Bg, seen in Raman spectra alone; and 8Au + 13Bu, seen in infrared spectra alone.", "Only a few kinds of bond are examined in naming a mode's motion, so it may also stretch others.", "The lines are at their harmonic, transverse frequencies, and a negative one is imaginary. Stability away from Γ wasn't calculated. Intensities are areas, averaged over directions and for a mole of the formula as it's written. A relative one has the largest as 100, and is null where symmetry forbids the line. Brackets give the direction of the field that is absorbed. Only the main shares of the kinetic energy are given.", "The remaining notes are on the crystal's structure and ground state.", "r²SCAN puts Cu's and Ag's filled d levels too high, so such a compound's gap is typically 0.8 to 1.5 eV too narrow, and can close."], "caution": "Some of these results are doubtful; see the notes after them.", "values": {"infrared_active_lines": 21, "strongest_line_cm-1": null, "as_calculated_for_the_unstable_structure": {"strongest_line_cm-1": 887, "its_intensity_km_per_mol": 3259, "total_intensity_km_per_mol": 10489, "highest_polar_longitudinal_frequency_cm-1": 1111, "lines": [{"frequency_cm-1": -67, "symmetry": "Bg", "relative_intensity": null, "raman_active": true, "kinetic_energy": "O 100%", "motion": "turns PO₄ groups"}, {"frequency_cm-1": -4, "symmetry": "Au (∥ b)", "relative_intensity": 1, "raman_active": false, "kinetic_energy": "Ag 80%"}, {"frequency_cm-1": 46, "symmetry": "Ag", "relative_intensity": null, "raman_active": true, "kinetic_energy": "Ag 98%"}, {"frequency_cm-1": 61, "symmetry": "Bu (⊥ b)", "relative_intensity": 0, "raman_active": false, "kinetic_energy": "Ag 87%"}, {"frequency_cm-1": 65, "symmetry": "Bg", "relative_intensity": null, "raman_active": true, "kinetic_energy": "Ag 99%"}, {"frequency_cm-1": 76, "symmetry": "Bu (⊥ b)", "relative_intensity": 1, "raman_active": false, "kinetic_energy": "Ag 85%"}, {"frequency_cm-1": 80, "symmetry": "Au (∥ b)", "relative_intensity": 2, "raman_active": false, "kinetic_energy": "Ag 64%, O 16%"}, {"frequency_cm-1": 99, "symmetry": "Ag", "relative_intensity": null, "raman_active": true, "kinetic_energy": "Ag 88%"}, {"frequency_cm-1": 116, "symmetry": "Au (∥ b)", "relative_intensity": 0, "raman_active": false, "kinetic_energy": "O 94%", "motion": "turns PO₄ groups"}, {"frequency_cm-1": 130, "symmetry": "Bu (⊥ b)", "relative_intensity": 0, "raman_active": false, "kinetic_energy": "Ag 44%, Rh 33%, O 18%"}, {"frequency_cm-1": 168, "symmetry": "Bu (⊥ b)", "relative_intensity": 3, "raman_active": false, "kinetic_energy": "Ag 65%, O 16%, Rh 16%"}, {"frequency_cm-1": 197, "symmetry": "Ag", "relative_intensity": null, "raman_active": true, "kinetic_energy": "O 68%, P 24%", "motion": "shifts PO₄ groups"}, {"frequency_cm-1": 208, "symmetry": "Bg", "relative_intensity": null, "raman_active": true, "kinetic_energy": "O 73%, P 26%", "motion": "shifts PO₄ groups"}, {"frequency_cm-1": 231, "symmetry": "Au (∥ b)", "relative_intensity": 0, "raman_active": false, "kinetic_energy": "O 97%", "motion": "turns PO₄ groups"}, {"frequency_cm-1": 242, "symmetry": "Ag", "relative_intensity": null, "raman_active": true, "kinetic_energy": "O 68%, P 28%", "motion": "shifts PO₄ groups"}, {"frequency_cm-1": 263, "symmetry": "Bu (⊥ b)", "relative_intensity": 4, "raman_active": false, "kinetic_energy": "O 61%, Rh 19%"}, {"frequency_cm-1": 294, "symmetry": "Au (∥ b)", "relative_intensity": 15, "raman_active": false, "kinetic_energy": "Rh 50%, O 48%"}, {"frequency_cm-1": 298, "symmetry": "Bg", "relative_intensity": null, "raman_active": true, "kinetic_energy": "O 99%", "motion": "turns PO₄ groups"}, {"frequency_cm-1": 322, "symmetry": "Bu (⊥ b)", "relative_intensity": 8, "raman_active": false, "kinetic_energy": "Rh 44%, O 43%"}, {"frequency_cm-1": 355, "symmetry": "Ag", "relative_intensity": null, "raman_active": true, "kinetic_energy": "O 87%", "motion": "turns PO₄ groups"}, {"frequency_cm-1": 405, "symmetry": "Bu (⊥ b)", "relative_intensity": 4, "raman_active": false, "kinetic_energy": "O 56%, Rh 33%"}, {"frequency_cm-1": 416, "symmetry": "Ag", "relative_intensity": null, "raman_active": true, "kinetic_energy": "O 95%", "motion": "bends PO₄ groups"}, {"frequency_cm-1": 433, "symmetry": "Bu (⊥ b)", "relative_intensity": 0, "raman_active": false, "kinetic_energy": "O 80%", "motion": "bends PO₄ groups"}, {"frequency_cm-1": 455, "symmetry": "Au (∥ b)", "relative_intensity": 6, "raman_active": false, "kinetic_energy": "O 94%", "motion": "bends PO₄ groups"}, {"frequency_cm-1": 469, "symmetry": "Bg", "relative_intensity": null, "raman_active": true, "kinetic_energy": "O 97%", "motion": "bends PO₄ groups"}, {"frequency_cm-1": 498, "symmetry": "Bg", "relative_intensity": null, "raman_active": true, "kinetic_energy": "O 65%, P 35%", "motion": "bends PO₄ groups"}, {"frequency_cm-1": 512, "symmetry": "Au (∥ b)", "relative_intensity": 2, "raman_active": false, "kinetic_energy": "O 56%, P 34%", "motion": "bends PO₄ groups"}, {"frequency_cm-1": 540, "symmetry": "Ag", "relative_intensity": null, "raman_active": true, "kinetic_energy": "O 74%, P 25%", "motion": "bends PO₄ groups"}, {"frequency_cm-1": 540, "symmetry": "Bu (⊥ b)", "relative_intensity": 12, "raman_active": false, "kinetic_energy": "O 77%, P 22%", "motion": "bends PO₄ groups"}, {"frequency_cm-1": 616, "symmetry": "Ag", "relative_intensity": null, "raman_active": true, "kinetic_energy": "O 78%, P 22%", "motion": "bends PO₄ groups"}, {"frequency_cm-1": 634, "symmetry": "Bu (⊥ b)", "relative_intensity": 12, "raman_active": false, "kinetic_energy": "O 73%, P 21%", "motion": "bends PO₄ groups"}, {"frequency_cm-1": 887, "symmetry": "Au (∥ b)", "relative_intensity": 100, "raman_active": false, "kinetic_energy": "O 61%, P 39%", "motion": "stretches P–O antisymmetrically"}, {"frequency_cm-1": 911, "symmetry": "Bu (⊥ b)", "relative_intensity": 31, "raman_active": false, "kinetic_energy": "O 84%, P 15%", "motion": "stretches P–O"}, {"frequency_cm-1": 940, "symmetry": "Ag", "relative_intensity": null, "raman_active": true, "kinetic_energy": "O 94%", "motion": "stretches P–O"}, {"frequency_cm-1": 942, "symmetry": "Bg", "relative_intensity": null, "raman_active": true, "kinetic_energy": "O 66%, P 34%", "motion": "stretches P–O antisymmetrically"}, {"frequency_cm-1": 997, "symmetry": "Bu (⊥ b)", "relative_intensity": 53, "raman_active": false, "kinetic_energy": "O 76%, P 24%", "motion": "stretches P–O"}, {"frequency_cm-1": 1013, "symmetry": "Ag", "relative_intensity": null, "raman_active": true, "kinetic_energy": "O 67%, P 33%", "motion": "stretches P–O antisymmetrically"}, {"frequency_cm-1": 1035, "symmetry": "Bu (⊥ b)", "relative_intensity": 66, "raman_active": false, "kinetic_energy": "O 61%, P 39%", "motion": "stretches P–O antisymmetrically"}, {"frequency_cm-1": 1100, "symmetry": "Ag", "relative_intensity": null, "raman_active": true, "kinetic_energy": "O 60%, P 40%", "motion": "stretches P–O antisymmetrically"}]}}, "structure": {"cell": {"a": 8.481, "b": 5.378, "c": 7.307, "beta": 93.42}, "sites": [["Ag", "2a", 0, 0, 0], ["Ag", "4i", 0.3262, 0, 0.826], ["Rh", "2c", 0, 0, 0.5], ["P", "4i", 0.3409, 0, 0.3074], ["O", "4i", 0.238, 0, 0.4714], ["O", "4i", 0.2447, 0, 0.1229], ["O", "8j", 0.0481, 0.2673, 0.6936]], "relaxed_in": "r²SCAN", "starting_structure": "a guess, made by putting other elements into another crystal's structure, and relaxing or resizing it with learned potentials"}, "ground_state": {"method": "r²SCAN", "program": "dft", "energy_above_hull_meV_per_atom": 2, "magnetic_order": "none"}, "notes_on_the_results": {"notes": ["No line or strength counts as a value, since the structure is unstable.", "The Born charges, as means over directions and each element's atoms, are 1.41 for Ag, 2.93 for Rh, 4.13 for P and −1.93 for O. A line's dipole needn't follow from the mean Born charges, since their principal values run from 0.92 to 1.73 for Ag, from 2.22 to 3.35 for Rh and from −3.37 to −0.93 for O.", "An imaginary frequency means that in r²SCAN the crystal would distort along that vibration. Moving the atoms along the vibration at 67i cm⁻¹ would lower the space group to P-1."]}, "run_times": {"this_property": ["r²SCAN DFPT Γ-point phonons, permittivity and Born charges with their ground state (14 atoms, 96 k-points, further k-points of its own for the field's response): 89 s on 16 vCPUs (Intel Xeon)."]}}